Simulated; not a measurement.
{"formula": "Ga4AlSb5", "space_group": "R3m", "property": "phonon spectrum", "method": {"name": "harmonic phonons by finite displacements in r²SCAN+rVV10", "program": "The DFT code for the forces and phonopy 4.13 for the dynamical matrices, with our own scripts for the force constants, their interpolation and the sums", "known_error": "In our tests of r²SCAN on insulators without moments, the highest optical frequency at Γ, without any longitudinal shift, was typically 1.3% from the measured one (91 crystals) and the entropy at 298 K 1.2% (62), with nine in ten within about 6 and 4%, but one soft polar mode was 30% too low. Those tests had phonopy's usual interpolation, and not this one, which hasn't been tested against measurement. It's least sure for the softest sound waves, which it can make too stiff or too soft, and so for the displacements, above all in layers, chains or molecules."}, "notes": ["The force constants are from frozen waves at 4 distinct wavevectors, on a superlattice that is at least 8 Å across. One 10.5 Å across wasn't run, since it might have passed our limits on one calculation's memory, time or number of runs.", "The LO–TO splitting is from Born charges and ε∞ found by perturbation theory with r²SCAN.", "The optical frequencies at Γ are without the shift of the longitudinal modes.", "On a superlattice under 10 Å across the displacements may be off by 5% or more, since it has few of the long waves on which they rest.", "The sums over the modes are given whether or not the crystal survives to each temperature, and leave out anharmonicity and thermal expansion.", "An instability between the calculated wavevectors could be missed, as could a weak one to a uniform strain.", "The Debye temperature is that of a Debye spectrum with the same mean frequency, and can lie far from the usual one, which rests on the sound waves.", "Wavevectors q are in the reciprocal axes of the conventional cell.", "The values leave out spin–orbit coupling.", "The remaining notes are on the crystal's structure and ground state.", "Without spin–orbit coupling, a narrow gap in r²SCAN+rVV10 of a compound of Sb, Te, Hg or Tl can be too wide as well as too narrow.", "With spin–orbit coupling a gap in r²SCAN+rVV10 is usually too narrow, so it needn't be nearer the real one than the gap without."], "values": {"has_imaginary_modes": false, "highest_frequency_cm-1": 333, "optical_frequencies_at_gamma_cm-1": [34, 34, 36, 36, 44, 44, 47, 47, 82, 87, 143, 148, 208, 216, 217, 217, 218, 218, 220, 220, 224, 224, 227, 228, 319, 319, 329], "highest_longitudinal_frequency_at_gamma_cm-1": 332, "frequencies_at_zone_boundary_cm-1": {"q = (0, 0, 3/2)": [20, 20, 22, 22, 42, 42, 42, 43, 43, 45, 47, 47, 117, 123, 156, 207, 217, 217, 218, 218, 219, 221, 221, 224, 224, 227, 233, 319, 319, 333], "q = (1/2, 0, 1/2)": [46, 46, 55, 56, 58, 64, 65, 68, 76, 82, 137, 139, 153, 155, 156, 196, 198, 202, 205, 208, 209, 210, 211, 214, 216, 218, 219, 306, 308, 330], "q = (0, 1/2, 1)": [49, 50, 57, 57, 58, 58, 62, 64, 78, 84, 141, 142, 148, 149, 161, 198, 198, 199, 205, 208, 209, 210, 212, 215, 216, 218, 219, 305, 308, 331]}, "dispersion_cm-1": {"(ζ, 0, 0)": {"ζ = 0": [0, 0, 0, 34, 34, 37, 37, 44, 44, 47, 47, 82, 87, 143, 148, 208, 216, 217, 217, 218, 219, 220, 220, 224, 227, 228, 230, 319, 322, 329], "ζ = 3/4*": [36, 42, 43, 48, 52, 53, 57, 59, 82, 85, 90, 107, 124, 130, 148, 199, 207, 212, 214, 215, 217, 218, 218, 219, 220, 221, 225, 314, 315, 327], "ζ = 3/2": [49, 50, 57, 57, 58, 58, 62, 64, 78, 84, 141, 142, 148, 149, 161, 198, 198, 199, 205, 208, 209, 210, 212, 215, 216, 218, 219, 305, 308, 331]}, "(ζ, ζ, 0)": {"ζ = 0": [0, 0, 0, 34, 34, 37, 37, 44, 44, 47, 47, 82, 87, 143, 148, 208, 216, 217, 217, 218, 219, 220, 220, 224, 227, 228, 230, 319, 322, 329], "ζ = 1/3*": [55, 57, 59, 62, 67, 90, 92, 95, 97, 101, 142, 144, 144, 145, 145, 189, 189, 190, 191, 208, 213, 214, 214, 215, 216, 216, 216, 308, 308, 321], "ζ = 1/2": [49, 50, 57, 57, 58, 58, 62, 64, 78, 84, 141, 142, 148, 149, 161, 198, 198, 199, 205, 208, 209, 210, 212, 215, 216, 218, 219, 305, 308, 331]}, "(0, 0, ζ)": {"ζ = 0": [0, 0, 0, 34, 34, 36, 36, 44, 44, 47, 47, 82, 87, 143, 148, 208, 217, 217, 217, 218, 218, 220, 220, 224, 224, 228, 233, 319, 319, 332], "ζ = 3/4*": [11, 11, 22, 29, 29, 40, 40, 44, 44, 47, 47, 64, 103, 134, 154, 207, 217, 217, 218, 218, 218, 220, 220, 224, 224, 227, 233, 319, 319, 332], "ζ = 3/2": [20, 20, 22, 22, 42, 42, 42, 43, 43, 45, 47, 47, 117, 123, 156, 207, 217, 217, 218, 218, 219, 221, 221, 224, 224, 227, 233, 319, 319, 333]}}, "density_of_states": {"bin_width_cm-1": 20, "percent_of_modes": [0, 2, 15, 11, 7, 2, 5, 8, 0, 6, 30, 4, 0, 0, 0, 6, 4]}, "mean_frequency_cm-1": 159, "mean_frequency_by_element_cm-1": {"Ga": 166, "Al": 286, "Sb": 128}, "debye_temperature_of_the_mean_frequency_K": 305, "widest_gap_cm-1": 72, "branch_groups": [{"branches": 15, "range_cm-1": [0, 161], "kinetic_energy_percent": {"Sb": 71, "Ga": 26}}, {"branches": 12, "range_cm-1": [189, 233], "kinetic_energy_percent": {"Ga": 67, "Sb": 33}}, {"branches": 3, "range_cm-1": [305, 333], "kinetic_energy_percent": {"Al": 87, "Sb": 13}}], "zero_point_energy_meV_per_atom": 29.5, "vibrational_free_energy_meV_per_atom": {"50 K": 29, "100 K": 23, "200 K": 1, "298 K": -32, "600 K": -176, "1000 K": -427}, "vibrational_entropy_J_per_K_mol_atoms": {"50 K": 5.7, "100 K": 14.3, "200 K": 27.7, "298 K": 36.8, "600 K": 53.7, "1000 K": 66.3}, "isochoric_heat_capacity_J_per_K_mol_atoms": {"50 K": 8.7, "100 K": 16.3, "200 K": 21.9, "298 K": 23.5, "600 K": 24.6, "1000 K": 24.8}, "isochoric_specific_heat_at_298_K_J_per_g_K": 0.257, "mean_on_site_force_constant_N_per_m": {"Ga": 132, "Al": 140, "Sb": 153}, "rms_displacement_along_one_axis_at_298_K_Å": {"Ga": 0.111, "Al": 0.109, "Sb": 0.103}, "rms_displacement_along_one_axis_at_0_K_Å": {"Ga": 0.045, "Al": 0.054, "Sb": 0.039}, "rms_displacement_by_axis_at_298_K_Å": {"Ga": {"c": 0.109, "perpendicular to c": 0.111}, "Al": {"c": 0.107, "perpendicular to c": 0.111}, "Sb": {"c": 0.101, "perpendicular to c": 0.104}}}, "structure": {"cell": {"a": 4.325, "c": 52.961}, "sites": [["Ga", "3a", 0, 0, 0], ["Ga", "3a", 0, 0, 0.2004], ["Ga", "3a", 0, 0, 0.3998], ["Ga", "3a", 0, 0, 0.6002], ["Al", "3a", 0, 0, 0.8], ["Sb", "3a", 0, 0, 0.0499], ["Sb", "3a", 0, 0, 0.2503], ["Sb", "3a", 0, 0, 0.4498], ["Sb", "3a", 0, 0, 0.6501], ["Sb", "3a", 0, 0, 0.8504]], "relaxed_in": "r²SCAN+rVV10", "starting_structure": "a guess, made by putting other elements into another crystal's structure, and relaxing or resizing it with learned potentials"}, "ground_state": {"method": "r²SCAN+rVV10", "program": "dft", "energy_above_hull_meV_per_atom": 1, "magnetic_order": "none"}, "notes_on_the_results": {"notes": ["For the interpolation, each force constant, apart from the dipoles' part, which is summed by Ewald's method, is shared among its pair's periodic images, with weights that fall as the seventh power of their distance, and the shares are then adjusted to meet Born and Huang's conditions of rotational invariance and zero stress. That leaves the modes at the superlattice's own wavevectors as they were calculated.", "The zone's boundary is listed only where a wave doubles the cell. The softest mode there has 63% of its kinetic energy on Sb and 37% on Ga, and moves the atoms mostly perpendicular to c.", "The dispersion's lines are in the reciprocal axes of the conventional cell, and run from Γ up to the wave that doubles the primitive cell. A point with * is interpolated, which is least sure for the lowest branches, and can make a real mode imaginary, or an imaginary one real. At ζ = 0 the longitudinal modes have their shift for that direction. On a superlattice under 10 Å across, a low mode with * can be off by half or more, as one was in our test of HfVGe."]}, "run_times": {"this_property": ["r²SCAN+rVV10 single point (10 atoms, 200 k-points): 36 s on 4 vCPUs (AMD EPYC).", "r²SCAN+rVV10 single point, 70 runs: from 15 s (10 atoms, 200 k-points) to 73 s (20 atoms, 100 k-points) on 16 vCPUs (AMD EPYC), summing to 42 min.", "r²SCAN DFPT permittivity and Born charges with their ground state (10 atoms, 169 k-points, further k-points of its own for the field's response): 2.5 min on 16 vCPUs (AMD EPYC).", "phonopy, phonon spectrum and thermal properties from given force constants (10 atoms): 2 s on 4 vCPUs (Intel Xeon).", "phonopy, phonon spectrum and thermal properties from given force constants (10 atoms): 12 s on 1 vCPU (Intel Xeon).", "phonopy, phonon density of states from given force constants (10 atoms): 5 s on 1 vCPU (Intel Xeon).", "phonopy, phonon dispersion from given force constants (10 atoms): 1 s on 1 vCPU (Intel Xeon).", "Together these used 12 vCPU-hours."]}}